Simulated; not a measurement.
{"formula": "Sr2Pd3Bi3", "space_group": "Immm", "property": "plasma frequency and Fermi velocity", "method": {"name": "r²SCAN+rVV10", "program": "The DFT code and BoltzTraP2 26.3.1", "known_error": "In our tests on 28 metals, its plasma frequencies missed the measured ones by 13% in the median and were mostly too high, most of all in the magnets Fe and FeSn, at 1.7 and 2.6 times the measured."}, "notes": ["BoltzTraP2 interpolated the bands from 4523 irreducible k-points. The sums over the Fermi surface are at 300 K, without spin–orbit coupling. The plasma frequency is Drude's, unscreened. All electrons are taken to have one mean free path λ, which isn't calculated. Correlations that make electrons heavier are left out."], "structure": {"cell": {"a": 4.569, "b": 4.776, "c": 39.057}, "sites": [["Sr", "4i", 0, 0, 0.1756], ["Sr", "4j", 0.5, 0, 0.4326], ["Pd", "2a", 0, 0, 0], ["Pd", "2c", 0.5, 0.5, 0], ["Pd", "4j", 0.5, 0, 0.1091], ["Pd", "4j", 0.5, 0, 0.2472], ["Bi", "4i", 0, 0, 0.2854], ["Bi", "4i", 0, 0, 0.3632], ["Bi", "4j", 0.5, 0, 0.0406]], "relaxed_in": "r²SCAN+rVV10", "starting_structure": "a guess, made by putting other elements into another crystal's structure, and relaxing or resizing it with learned potentials"}, "values": {"plasma_frequency_eV": 3.36, "rms_fermi_velocity_1e5_m_per_s": 5.97, "resistivity_times_mean_free_path_1e-16_ohm_m2": 28.9, "lowest_plasma_frequency_eV": 2.92, "highest_plasma_frequency_eV": 3.67, "resistivity_times_mean_free_path_along_best_axis_1e-16_ohm_m2": 23.7, "resistivity_times_mean_free_path_along_worst_axis_1e-16_ohm_m2": 40.6}, "ground_state": {"method": "r²SCAN+rVV10", "program": "dft", "energy_above_hull_meV_per_atom": 50, "magnetic_order": "none"}, "notes_on_the_results": {"notes": ["The plasma frequency is 3.67 eV along b, 3.44 along a and 2.92 along c, with a root mean square of 3.36. On their own k-mesh, these sums have 0.32 states per eV and atom at the Fermi level.", "The resistivity times λ is 23.7 × 10⁻¹⁶ Ω m² along b, 27.0 along a and 40.6 along c, with a harmonic mean of 28.9."]}, "run_times": {"this_property": ["r²SCAN+rVV10 single point with band energies, 17 runs (16 atoms, 144 k-points): from 23 s (bands at 44 k-points) to 3.5 min (bands at 320 k-points) on 16 vCPUs, summing to 34 min.", "BoltzTraP2, band interpolation and Boltzmann transport, 5 runs (16 atoms, 8 bands): from 5 s (44 irreducible k-points) to 18 s (1,637 irreducible k-points) on 4 vCPUs (AMD EPYC), summing to 42 s.", "BoltzTraP2, band interpolation and Boltzmann transport (16 atoms, 8 bands, 4,523 irreducible k-points): 61 s on 32 vCPUs (AMD EPYC).", "Together these used 9.8 vCPU-hours."]}}